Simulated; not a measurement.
{"material": "P-4m2 HgCdTe₂(001) [zincblende (100)] on P4₂/mnm MgTa₂O₆(100)", "family": "junctions of semiconductors and insulators", "design": {"substrate": "MgTa2O6", "film": "HgCdTe2", "fit": 1}, "method": "One abrupt interface between two stoichiometric slabs in vacuum, at 0 K, with the film strained to the substrate. Indices are on the axes of each space group's standard setting. Each crystal was relaxed beforehand in r²SCAN+rVV10 in VASP. The learned potential PET-MAD ranked its faces and endings, and with D3 chose the arrangement, and but for magnetic metals and some other magnets set the film's thinning and inner displacements and each slab's far face, which DFT holds as they are. r²SCAN+rVV10 in our DFT code (PAW, 480 eV, dipole correction) relaxed up to 6 Å on each side of the interface, and the same atoms of each slab alone, for up to three pairs of endings. The values are those of the pair with the highest work of separation less the cost of its two cuts, which is the potential's less what the bare slabs gain in DFT. Band edges are those of the unstrained bulk crystals in HSE06, plus any spin–orbit shift from r²SCAN in VASP, lined up by the atoms' potentials in each slab's middle, and followed to the interface along any field there.", "check_against_measurements": {"summary": "The valence offsets were compared with published measurements on 103 pairs, whatever face was measured, and the conduction offsets on 40, many of them derived from measured gaps. They were 0.91 and 0.93 eV off (root mean square). Half of the valence offsets were within 0.38 eV, but 19 missed by over 1 eV, and the worst by 3.9 eV. Sorted afterwards, those with a face that is said to be made neutral by a partly filled plane, or with a warning of a field, did no better than predicting no change, and those with a gap of over 6 eV were about 1.2 eV off. The work and the dipole are unchecked. About a fifth of the library was added after this comparison: most of its magnets, ordered alloys and semimetals, every crystal of over 24 atoms, and those with Pr, Nd or a noble gas.", "properties": {"valence offset": {"bar": "missed, with a mean error in a change of 0.92 eV, against a bar of 0.35 and 1.76 for predicting no change", "least_change_taken_as_resolved": "0.95 eV"}, "conduction offset": {"bar": "missed, with a mean error in a change of 0.70 eV, against a bar of 0.35 and 1.42 for predicting no change", "least_change_taken_as_resolved": "0.95 eV"}}}, "warnings": ["Spin–orbit coupling may close or invert HgCdTe₂'s gap, which these edges don't allow for, so they may be out by a few tenths of an eV.", "Under this face, HgCdTe₂'s ordered cell has planes with unlike shares of Hg and Cd, where a random alloy's are alike. So its bare levels and the values belong to this ordering and ending, and needn't be the alloy's.", "HgCdTe₂ is a small ordered cell, which stands for a crystal whose mixed atoms are usually disordered. Its gap and band edges may differ from a random one's by a few tenths of an eV.", "Nothing tests how far the two crystals would react in time, or whether this interface could be grown. Other faces, endings or oxygen contents can give very different values."], "caution": "Some of these results are doubtful; see the notes after them.", "substrate": {"formula": "MgTa2O6", "space_group": "P4_2/mnm", "lattice_lengths_A": [4.706, 4.706, 9.176], "face": "(100)", "cells_in_the_ending": 1, "outer_planes_before_relaxing": "O₃, MgTa₂ at 1.0 Å, O₃ at 1.9 Å, O₃ at 2.4 Å", "on_the_relaxed_bare_face": "each element's outermost atom lies at a depth of 0.0 Å for O, 1.0 Å for Mg and 1.1 Å for Ta", "hse06_gap_eV": 4.44, "r2scan_rvv10_gap_without_spin_orbit_coupling_eV": 3.41, "spin_orbit_coupling_included": true, "bare_ionisation_energy_eV": 9.03, "bare_electron_affinity_eV": 4.58}, "film": {"formula": "HgCdTe2", "space_group": "P-4m2", "lattice_lengths_A": [4.609, 4.609, 6.555], "face": "(001)", "cells_in_the_ending": 2, "outer_planes_before_relaxing": "Hg, Te₂ at 1.6 Å", "on_the_relaxed_bare_face": "each element's outermost atom lies at a depth of 0.0 Å for Hg, 0.1 Å for Te and 1.8 Å for Cd", "note": "The lattice lengths are the unstrained crystal's, and the bare levels the strained film's.", "hse06_gap_eV": 0.43, "r2scan_rvv10_gap_without_spin_orbit_coupling_eV": 0.29, "spin_orbit_coupling_included": true, "bare_ionisation_energy_eV": 5.07, "bare_electron_affinity_eV": 4.63}, "fit": "4 cells of HgCdTe₂(001) on 2 of MgTa₂O₆(100), with [010] along [001], in 86.4 Å² and 208 atoms; the film is strained by +2.1% and −0.5% in the plane and −1.2% along its normal", "values": {"valence_offset_eV": 3.39, "conduction_offset_eV": -0.62, "work_of_separation_J_per_m2": 0.42, "shortest_distance_across_A": 2.94, "interface_dipole_eV": -0.57, "alignment": "straddling (type I), with the lower conduction edge in HgCdTe₂ and the higher valence edge in HgCdTe₂"}, "standard_errors": {}, "definitions": {"valence_offset_eV": "The film's valence edge less the substrate's.", "conduction_offset_eV": "The film's conduction edge less the substrate's.", "work_of_separation_J_per_m2": "The energy to part the interface into two relaxed slabs, with the film still strained.", "shortest_distance_across_A": "The shortest distance between an atom of the substrate and one of the film.", "interface_dipole_eV": "How far joining raises the film's levels against the substrate's, from where a common vacuum level puts them."}, "search": ["the learned potential PET-MAD, with D3's dispersion, relaxed 32 placings, and has a work of separation of 0.40 J/m² for this one", "MgTa₂O₆ ends, before relaxing and in one cell of its face, in O₃, MgTa₂ at 1.0 Å, O₃ at 1.9 Å, O₃ at 2.4 Å", "HgCdTe₂(001) is made neutral by a partly filled outer plane, and ends, before relaxing and in 2 cells of its face, in Hg, Te₂ at 1.6 Å", "HgCdTe₂'s indices are on its ordered cell's axes, and its (001) is the (100) face of its parent zincblende"], "other_endings": [], "bonding": "shortest distance across 2.94 Å (Hg–O, the film's atom first); contacts within 1.17 times their covalent radii and 0.7 Å of both atoms' shortest: Hg–Ta 1.2 per nm² at 3.53 Å", "structure": {"cell_A": [[0.0, 9.176, 0.0], [-9.411, 0.0, 0.0], [0.0, 0.0, 57.6]], "symbols": "O O O Mg Ta Ta O O O O O O Mg Ta Ta O O O O O O Mg Ta Ta O O O O O O Mg Ta Ta O O O O O O Mg Ta Ta O O O O O O Mg Ta Ta O O O O O O Mg Ta Ta O O O O O O Mg Ta Ta O O O O O O Mg Ta Ta O O O O O O Mg Ta Ta O O O O O O Mg Ta Ta O O O O O O Mg Ta Ta O O O O O O Mg Ta Ta O O O O O O Mg Ta Ta O O O O O O Mg Ta Ta O O O O O O Mg Ta Ta O O O Hg Te Te Cd Cd Te Te Hg Hg Te Te Cd Cd Te Te Hg Hg Te Te Cd Cd Te Te Hg Hg Te Te Cd Cd Te Te Hg Hg Te Te Cd Cd Te Te Hg Hg Te Te Cd Cd Te Te Hg Hg Te Te Cd Cd Te Te Hg Hg Te Te Cd Cd Te Te Hg", "substrate_atoms": 144, "positions_from_the_learned_potential_A": [[-1.88, 6.27, 7.08], [-1.88, 2.91, 7.08], [-1.57, 9.18, 7.22], [-2.35, 4.59, 8.06], [-2.25, 1.53, 8.19], [-2.25, 7.65, 8.19], [-3.5, 9.17, 8.8], [-3.47, 2.95, 9.04], [-3.47, 6.23, 9.05], [-1.01, 7.59, 9.6], [-1.01, 1.59, 9.6], [-0.96, 4.59, 9.63], [-4.67, 9.17, 10.47], [-4.69, 6.11, 10.51], [-4.69, 3.07, 10.51], [-3.81, 4.59, 11.4], [-3.76, 1.61, 11.44], [-3.77, 7.57, 11.44], [-1.42, 6.2, 11.91], [-1.42, 2.98, 11.91], [-1.46, 0.0, 11.96], [-2.35, 4.59, 12.86], [-2.35, 1.54, 12.86], [-2.35, 7.64, 12.86], [-3.25, 0.0, 13.76], [-3.3, 2.98, 13.81], [-3.3, 6.19, 13.81], [-0.95, 7.57, 14.26], [-0.95, 1.6, 14.26], [-0.9, 4.59, 14.32], [-4.71, 0.0, 15.21], [-4.71, 6.13, 15.21], [-4.71, 3.05, 15.21], [-3.81, 4.59, 16.11], [-3.76, 1.6, 16.16], [-3.76, 7.57, 16.16], [-1.4, 6.19, 16.62], [-1.4, 2.98, 16.62], [-1.46, 0.0, 16.67], [-2.35, 4.59, 17.57], [-2.35, 1.54, 17.57], [-2.35, 7.64, 17.57], [-3.25, 0.0, 18.46], [-3.3, 2.98, 18.52], [-3.3, 6.19, 18.52], [-0.95, 7.57, 18.97], [-0.95, 1.6, 18.97], [-0.9, 4.59, 19.02], [-4.71, 0.0, 19.92], [-4.71, 6.13, 19.92], [-4.71, 3.05, 19.92], [-3.82, 4.59, 20.82], [-3.76, 1.61, 20.87], [-3.77, 7.57, 20.87], [-1.41, 6.2, 21.35], [-1.4, 2.97, 21.36], [-1.44, 9.17, 21.4], [-2.33, 4.59, 22.27], [-2.34, 1.51, 22.27], [-2.36, 7.66, 22.27], [-3.33, 0.0, 23.16], [-3.37, 3.0, 23.15], [-3.41, 6.18, 23.16], [-1.14, 7.54, 23.76], [-1.14, 1.63, 23.79], [-1.15, 4.6, 23.93], [-4.74, 0.0, 24.75], [-4.63, 6.13, 24.57], [-4.62, 3.07, 24.54], [-3.89, 4.59, 25.48], [-4.22, 1.72, 25.71], [-4.09, 7.47, 25.68], [-6.59, 6.27, 7.08], [-6.58, 2.91, 7.08], [-6.28, 9.18, 7.22], [-7.06, 4.59, 8.06], [-6.95, 1.53, 8.19], [-6.95, 7.65, 8.19], [-8.21, 9.17, 8.8], [-8.17, 2.95, 9.04], [-8.17, 6.23, 9.05], [-5.72, 7.59, 9.6], [-5.72, 1.59, 9.6], [-5.67, 4.59, 9.63], [-9.37, 9.17, 10.47], [-9.4, 6.11, 10.51], [-9.4, 3.07, 10.51], [-8.51, 4.59, 11.4], [-8.47, 1.61, 11.44], [-8.47, 7.57, 11.44], [-6.13, 6.2, 11.91], [-6.13, 2.98, 11.91], [-6.17, 0.0, 11.96], [-7.06, 4.59, 12.86], [-7.06, 1.54, 12.86], [-7.06, 7.64, 12.86], [-7.96, 0.0, 13.76], [-8.01, 2.98, 13.81], [-8.01, 6.19, 13.81], [-5.66, 7.57, 14.26], [-5.66, 1.6, 14.26], [-5.6, 4.59, 14.32], [0.0, 0.0, 15.21], [0.0, 6.13, 15.21], [0.0, 3.05, 15.21], [-8.51, 4.59, 16.11], [-8.46, 1.6, 16.16], [-8.46, 7.57, 16.16], [-6.11, 6.19, 16.62], [-6.11, 2.98, 16.62], [-6.16, 0.0, 16.67], [-7.06, 4.59, 17.57], [-7.06, 1.54, 17.57], [-7.06, 7.64, 17.57], [-7.96, 0.0, 18.46], [-8.01, 2.98, 18.52], [-8.01, 6.19, 18.52], [-5.66, 7.57, 18.97], [-5.66, 1.6, 18.97], [-5.6, 4.59, 19.02], [0.0, 0.0, 19.92], [0.0, 6.13, 19.92], [0.0, 3.05, 19.92], [-8.52, 4.59, 20.82], [-8.48, 1.6, 20.87], [-8.47, 7.57, 20.87], [-6.1, 6.2, 21.36], [-6.11, 2.97, 21.35], [-6.15, 0.0, 21.4], [-7.03, 4.58, 22.27], [-7.06, 1.52, 22.27], [-7.05, 7.66, 22.27], [-8.03, 9.17, 23.16], [-8.11, 3.0, 23.16], [-8.08, 6.18, 23.16], [-5.84, 7.55, 23.79], [-5.84, 1.64, 23.76], [-5.85, 4.57, 23.93], [-0.03, 9.17, 24.75], [-9.32, 6.11, 24.54], [-9.33, 3.05, 24.57], [-8.59, 4.59, 25.48], [-8.8, 1.7, 25.68], [-8.93, 7.45, 25.72], [-6.38, 6.89, 50.52], [-9.02, 6.91, 50.4], [-3.74, 6.91, 50.41], [-4.02, 4.62, 48.69], [-8.73, 4.61, 48.69], [-1.67, 4.61, 47.12], [-1.67, 0.03, 47.11], [-6.38, 6.91, 45.45], [-1.67, 6.91, 45.45], [-8.73, 6.91, 43.86], [-4.03, 6.91, 43.86], [-4.03, 4.61, 42.21], [-8.73, 4.61, 42.21], [-1.68, 4.61, 40.63], [-1.68, 0.03, 40.63], [-6.38, 6.91, 38.97], [-1.67, 6.91, 38.97], [-8.73, 6.91, 37.38], [-4.03, 6.91, 37.38], [-4.03, 4.61, 35.73], [-8.73, 4.61, 35.73], [-1.68, 4.61, 34.16], [-1.68, 0.03, 34.16], [-6.38, 6.91, 32.5], [-1.67, 6.91, 32.5], [-8.75, 6.95, 30.93], [-4.01, 6.89, 30.92], [-4.01, 4.55, 29.29], [-8.73, 4.65, 29.29], [-1.63, 4.24, 27.72], [-1.79, 0.34, 27.65], [-1.82, 6.88, 27.51], [-1.68, 2.31, 50.52], [-4.31, 2.32, 50.4], [-8.45, 2.32, 50.41], [-8.73, 0.03, 48.69], [-4.02, 0.03, 48.69], [-6.38, 0.02, 47.12], [-6.38, 4.62, 47.11], [-1.67, 2.32, 45.45], [-6.38, 2.32, 45.45], [-4.03, 2.32, 43.86], [-8.73, 2.32, 43.86], [-8.73, 0.02, 42.21], [-4.03, 0.02, 42.21], [-6.38, 0.03, 40.63], [-6.38, 4.61, 40.63], [-1.67, 2.32, 38.97], [-6.38, 2.32, 38.97], [-4.03, 2.32, 37.38], [-8.73, 2.32, 37.38], [-8.73, 0.02, 35.73], [-4.03, 0.02, 35.73], [-6.38, 0.03, 34.16], [-6.38, 4.61, 34.16], [-1.67, 2.32, 32.5], [-6.38, 2.32, 32.5], [-4.04, 2.26, 30.93], [-8.72, 2.32, 30.92], [-8.86, 0.04, 29.21], [-4.16, 9.16, 29.21], [-6.49, 8.88, 27.64], [-6.33, 4.99, 27.73], [-6.51, 2.35, 27.53]], "relaxed_positions_A": [[-1.88, 6.27, 7.08], [-1.88, 2.91, 7.08], [-1.57, 9.18, 7.22], [-2.35, 4.59, 8.06], [-2.25, 1.53, 8.19], [-2.25, 7.65, 8.19], [-3.5, 9.17, 8.8], [-3.47, 2.95, 9.04], [-3.47, 6.23, 9.05], [-1.01, 7.59, 9.6], [-1.01, 1.59, 9.6], [-0.96, 4.59, 9.63], [-4.67, 9.17, 10.47], [-4.69, 6.11, 10.51], [-4.69, 3.07, 10.51], [-3.81, 4.59, 11.4], [-3.76, 1.61, 11.44], [-3.77, 7.57, 11.44], [-1.42, 6.2, 11.91], [-1.42, 2.98, 11.91], [-1.46, 0.0, 11.96], [-2.35, 4.59, 12.86], [-2.35, 1.54, 12.86], [-2.35, 7.64, 12.86], [-3.25, 0.0, 13.76], [-3.3, 2.98, 13.81], [-3.3, 6.19, 13.81], [-0.95, 7.57, 14.26], [-0.95, 1.6, 14.26], [-0.9, 4.59, 14.32], [-4.71, 0.0, 15.21], [-4.71, 6.13, 15.21], [-4.71, 3.05, 15.21], [-3.81, 4.59, 16.11], [-3.76, 1.6, 16.16], [-3.76, 7.57, 16.16], [-1.4, 6.19, 16.62], [-1.4, 2.98, 16.62], [-1.46, 0.0, 16.67], [-2.35, 4.59, 17.57], [-2.35, 1.54, 17.57], [-2.35, 7.64, 17.57], [-3.25, 0.0, 18.46], [-3.3, 2.98, 18.52], [-3.3, 6.19, 18.52], [-0.95, 7.57, 18.97], [-0.95, 1.6, 18.97], [-0.9, 4.59, 19.02], [-4.71, 0.0, 19.92], [-4.71, 6.13, 19.92], [-4.71, 3.05, 19.92], [-3.81, 4.59, 20.81], [-3.75, 1.61, 20.86], [-3.76, 7.57, 20.85], [-1.4, 6.2, 21.34], [-1.39, 2.97, 21.35], [-1.44, 9.17, 21.4], [-2.33, 4.59, 22.28], [-2.33, 1.51, 22.28], [-2.36, 7.65, 22.28], [-3.33, 0.0, 23.15], [-3.38, 2.99, 23.14], [-3.42, 6.18, 23.15], [-1.13, 7.54, 23.75], [-1.14, 1.63, 23.79], [-1.13, 4.61, 23.92], [-4.72, 0.0, 24.77], [-4.62, 6.13, 24.6], [-4.61, 3.07, 24.54], [-3.83, 4.59, 25.45], [-4.21, 1.73, 25.7], [-4.04, 7.48, 25.66], [-6.59, 6.27, 7.08], [-6.58, 2.91, 7.08], [-6.28, 9.18, 7.22], [-7.06, 4.59, 8.06], [-6.95, 1.53, 8.19], [-6.95, 7.65, 8.19], [-8.21, 9.17, 8.8], [-8.17, 2.95, 9.04], [-8.17, 6.23, 9.05], [-5.72, 7.59, 9.6], [-5.72, 1.59, 9.6], [-5.67, 4.59, 9.63], [-9.37, 9.17, 10.47], [-9.4, 6.11, 10.51], [-9.4, 3.07, 10.51], [-8.51, 4.59, 11.4], [-8.47, 1.61, 11.44], [-8.47, 7.57, 11.44], [-6.13, 6.2, 11.91], [-6.13, 2.98, 11.91], [-6.17, 0.0, 11.96], [-7.06, 4.59, 12.86], [-7.06, 1.54, 12.86], [-7.06, 7.64, 12.86], [-7.96, 0.0, 13.76], [-8.01, 2.98, 13.81], [-8.01, 6.19, 13.81], [-5.66, 7.57, 14.26], [-5.66, 1.6, 14.26], [-5.6, 4.59, 14.32], [0.0, 0.0, 15.21], [0.0, 6.13, 15.21], [0.0, 3.05, 15.21], [-8.51, 4.59, 16.11], [-8.46, 1.6, 16.16], [-8.46, 7.57, 16.16], [-6.11, 6.19, 16.62], [-6.11, 2.98, 16.62], [-6.16, 0.0, 16.67], [-7.06, 4.59, 17.57], [-7.06, 1.54, 17.57], [-7.06, 7.64, 17.57], [-7.96, 0.0, 18.46], [-8.01, 2.98, 18.52], [-8.01, 6.19, 18.52], [-5.66, 7.57, 18.97], [-5.66, 1.6, 18.97], [-5.6, 4.59, 19.02], [0.0, 0.0, 19.92], [0.0, 6.13, 19.92], [0.0, 3.05, 19.92], [-8.51, 4.59, 20.81], [-8.47, 1.6, 20.85], [-8.46, 7.56, 20.86], [-6.1, 6.2, 21.35], [-6.11, 2.97, 21.34], [-6.15, 0.0, 21.4], [-7.03, 4.59, 22.28], [-7.07, 1.52, 22.28], [-7.04, 7.67, 22.28], [-8.03, 9.17, 23.15], [-8.12, 3.0, 23.15], [-8.08, 6.18, 23.14], [-5.84, 7.55, 23.79], [-5.83, 1.64, 23.75], [-5.84, 4.57, 23.92], [-0.02, 9.17, 24.77], [-9.31, 6.1, 24.55], [-9.32, 3.05, 24.59], [-8.54, 4.59, 25.45], [-8.75, 1.7, 25.66], [-8.91, 7.45, 25.7], [-6.35, 6.88, 50.49], [-8.98, 6.9, 50.38], [-3.71, 6.9, 50.38], [-3.99, 4.61, 48.67], [-8.69, 4.61, 48.67], [-1.64, 4.6, 47.09], [-1.64, 0.02, 47.09], [-6.34, 6.9, 45.42], [-1.64, 6.9, 45.42], [-8.7, 6.9, 43.83], [-3.99, 6.9, 43.83], [-3.99, 4.6, 42.18], [-8.7, 4.6, 42.18], [-1.64, 4.6, 40.61], [-1.64, 0.02, 40.61], [-6.34, 6.9, 38.95], [-1.64, 6.9, 38.95], [-8.7, 6.9, 37.35], [-3.99, 6.9, 37.35], [-3.99, 4.6, 35.71], [-8.7, 4.6, 35.71], [-1.64, 4.6, 34.13], [-1.64, 0.02, 34.13], [-6.34, 6.9, 32.47], [-1.64, 6.9, 32.47], [-8.72, 6.93, 30.89], [-3.97, 6.9, 30.88], [-4.02, 4.57, 29.26], [-8.73, 4.64, 29.26], [-1.63, 4.17, 27.66], [-1.76, 0.32, 27.61], [-1.79, 6.84, 27.44], [-1.64, 2.3, 50.49], [-4.28, 2.31, 50.38], [-8.41, 2.31, 50.38], [-8.69, 0.02, 48.67], [-3.99, 0.02, 48.67], [-6.34, 0.01, 47.09], [-6.34, 4.61, 47.09], [-1.64, 2.31, 45.42], [-6.34, 2.31, 45.42], [-3.99, 2.31, 43.83], [-8.7, 2.31, 43.83], [-8.7, 0.01, 42.18], [-3.99, 0.01, 42.18], [-6.35, 0.02, 40.61], [-6.35, 4.6, 40.61], [-1.64, 2.31, 38.95], [-6.34, 2.31, 38.95], [-3.99, 2.31, 37.35], [-8.7, 2.31, 37.35], [-8.7, 0.01, 35.71], [-3.99, 0.01, 35.71], [-6.35, 0.02, 34.13], [-6.35, 4.6, 34.13], [-1.64, 2.31, 32.47], [-6.34, 2.31, 32.47], [-4.01, 2.28, 30.89], [-8.68, 2.31, 30.88], [-8.84, 0.02, 29.2], [-4.13, 9.18, 29.2], [-6.46, 8.88, 27.61], [-6.33, 5.03, 27.65], [-6.5, 2.36, 27.44]], "largest_force_eV_per_A": 0.05}, "notes_on_the_results": {"warnings": ["HgCdTe₂'s bare levels, and so the dipole, are those of its partly filled plane, and may be far from a real surface's. So may the line-up, where the crystals hardly bond.", "The joined cell has rearranged, moving an atom of Hg in HgCdTe₂ by 1.5 Å, and another search could end elsewhere.", "Alone, the slab of HgCdTe₂ has rearranged, moving an atom of Hg by 1.5 Å, much as in the joined cell. Its bare levels are that slab's, and the work is measured against it."]}, "run_times": ["structure search with the learned potential PET-MAD and D3 (208 atoms): 457 s on 16 vCPUs (AMD EPYC).", "r²SCAN+rVV10 potentials and edges of a bulk crystal in our DFT code, 2 runs (4 to 18 atoms): 4 to 7 s each on 16 vCPUs (AMD EPYC).", "HSE06 band edges of a bulk crystal in our DFT code, 2 runs (4 to 18 atoms): 8 to 15 s each on 16 vCPUs (AMD EPYC, Intel Xeon).", "r²SCAN+rVV10 relaxation of a slab in our DFT code, 3 runs (64 to 208 atoms): 130 to 1,613 s each on 16 vCPUs (Intel Xeon).", "r²SCAN+rVV10 single point of a slab in our DFT code, 3 runs (64 to 208 atoms): 53 to 314 s each on 16 vCPUs (AMD EPYC, Intel Xeon)."]}